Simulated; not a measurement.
{"material": "Fm-3m BaTe(100) on R-3m NaLuS₂(10-14)", "family": "junctions of semiconductors and insulators", "design": {"substrate": "NaLuS2", "film": "BaTe", "fit": 1}, "method": "One abrupt interface between two stoichiometric slabs in vacuum, at 0 K, with the film strained to the substrate. Indices are on the axes of each space group's standard setting. Each crystal was relaxed beforehand in r²SCAN+rVV10 in VASP. The learned potential PET-MAD ranked its faces and endings, and with D3 chose the arrangement, and but for magnetic metals and some other magnets set the film's thinning and inner displacements and each slab's far face, which DFT holds as they are. r²SCAN+rVV10 in our DFT code (PAW, 480 eV, dipole correction) relaxed up to 6 Å on each side of the interface, and the same atoms of each slab alone, for up to three pairs of endings. The values are those of the pair with the highest work of separation less the cost of its two cuts, which is the potential's less what the bare slabs gain in DFT. Band edges are those of the unstrained bulk crystals in HSE06, plus any spin–orbit shift from r²SCAN in VASP, lined up by the atoms' potentials in each slab's middle, and followed to the interface along any field there.", "check_against_measurements": {"summary": "The valence offsets were compared with published measurements on 103 pairs, whatever face was measured, and the conduction offsets on 40, many of them derived from measured gaps. They were 0.91 and 0.93 eV off (root mean square). Half of the valence offsets were within 0.38 eV, but 19 missed by over 1 eV, and the worst by 3.9 eV. Sorted afterwards, those with a face that is said to be made neutral by a partly filled plane, or with a warning of a field, did no better than predicting no change, and those with a gap of over 6 eV were about 1.2 eV off. The work and the dipole are unchecked. About a fifth of the library was added after this comparison: most of its magnets, ordered alloys and semimetals, every crystal of over 24 atoms, and those with Pr, Nd or a noble gas.", "properties": {"valence offset": {"bar": "missed, with a mean error in a change of 0.92 eV, against a bar of 0.35 and 1.76 for predicting no change", "least_change_taken_as_resolved": "0.95 eV"}, "conduction offset": {"bar": "missed, with a mean error in a change of 0.70 eV, against a bar of 0.35 and 1.42 for predicting no change", "least_change_taken_as_resolved": "0.95 eV"}}}, "known_limit": "Where our DFT code holds a lanthanide's 4f shell in the core, it uses pslibrary's PAW files with an added f projector. That projector was set by agreement with VASP, so a repeat in VASP isn't wholly independent. Our DFT code often warns that a k-mesh, which is shifted off Γ, lacks the crystal's symmetry. For 107 bulk crystals with that warning, the HSE06 gaps were within 0.1 eV of VASP's. Its effect on the slabs is untested.", "warnings": ["The 4f electrons of Lu are held in the core, as for a trivalent atom, by pslibrary's PAW files with an added f projector that was set by agreement with VASP.", "Nothing tests how far the two crystals would react in time, or whether this interface could be grown. Other faces, endings or oxygen contents can give very different values."], "substrate": {"formula": "NaLuS2", "space_group": "R-3m", "lattice_lengths_A": [3.865, 3.865, 19.616], "face": "(10-14)", "cells_in_the_ending": 1, "outer_planes_before_relaxing": "NaLuS₂, NaLuS₂ at 2.9 Å", "on_the_relaxed_bare_face": "each element's outermost atom lies at a depth of 0.0 Å for S, 0.1 Å for Na and 0.3 Å for Lu", "hse06_gap_eV": 3.25, "r2scan_rvv10_gap_without_spin_orbit_coupling_eV": 2.73, "spin_orbit_coupling_included": true, "bare_ionisation_energy_eV": 5.74, "bare_electron_affinity_eV": 2.49}, "film": {"formula": "BaTe", "space_group": "Fm-3m", "lattice_lengths_A": [7.02, 7.02, 7.02], "face": "(100)", "cells_in_the_ending": 1, "outer_planes_before_relaxing": "BaTe, BaTe at 3.5 Å", "on_the_relaxed_bare_face": "each element's outermost atom lies at a depth of 0.0 Å for Te and 0.1 Å for Ba", "note": "The lattice lengths are the unstrained crystal's, and the bare levels the strained film's.", "hse06_gap_eV": 2.04, "r2scan_rvv10_gap_without_spin_orbit_coupling_eV": 1.92, "spin_orbit_coupling_included": true, "bare_ionisation_energy_eV": 4.55, "bare_electron_affinity_eV": 2.5}, "fit": "5 cells of BaTe(100) on 4 of NaLuS₂(10-14), with [031] along [4-40-1], in 122.4 Å² and 172 atoms; the film is strained by +0.9% and −1.5% in the plane and +0.4% along its normal", "values": {"valence_offset_eV": 0.9, "conduction_offset_eV": -0.3, "work_of_separation_J_per_m2": 0.43, "shortest_distance_across_A": 3.09, "interface_dipole_eV": -0.29, "alignment": "straddling (type I), with the lower conduction edge in BaTe and the higher valence edge in BaTe"}, "standard_errors": {}, "definitions": {"valence_offset_eV": "The film's valence edge less the substrate's.", "conduction_offset_eV": "The film's conduction edge less the substrate's.", "work_of_separation_J_per_m2": "The energy to part the interface into two relaxed slabs, with the film still strained.", "shortest_distance_across_A": "The shortest distance between an atom of the substrate and one of the film.", "interface_dipole_eV": "How far joining raises the film's levels against the substrate's, from where a common vacuum level puts them."}, "search": ["the learned potential PET-MAD, with D3's dispersion, relaxed 32 placings, and has a work of separation of 0.46 J/m² for this one", "NaLuS₂ ends, before relaxing and in one cell of its face, in NaLuS₂, NaLuS₂ at 2.9 Å", "BaTe ends, before relaxing and in one cell of its face, in BaTe, BaTe at 3.5 Å"], "other_endings": [], "bonding": "shortest distance across 3.09 Å (Te–Lu, the film's atom first); contacts within 1.17 times their covalent radii and 0.7 Å of both atoms' shortest: Te–Lu 2.5 per nm² at 3.09–3.46 Å, Ba–S 3.3 per nm² at 3.23–3.44 Å, Ba–Lu 1.6 per nm² at 3.76–4.07 Å, Ba–Na 3.3 per nm² at 3.79–4.10 Å", "structure": {"cell_A": [[7.73, 7.917, 0.0], [-7.73, 7.917, 0.0], [0.0, 0.0, 51.2]], "symbols": "S Na Lu S S Na Lu S S Na Lu S S Na Lu S S Na Lu S S Na Lu S S Na Lu S S Na Lu S S Na Lu S S Na Lu S S Na Lu S S Na Lu S S Na Lu S S Na Lu S S Na Lu S S Na Lu S S Na Lu S S Na Lu S S Na Lu S S Na Lu S S Na Lu S S Na Lu S S Na Lu S S Na Lu S S Na Lu S S Na Lu S S Na Lu S S Na Lu S Ba Te Ba Te Ba Te Ba Te Ba Te Ba Te Ba Te Ba Te Ba Te Ba Te Ba Te Ba Te Ba Te Ba Te Ba Te Ba Te Ba Te Ba Te Ba Te Ba Te Ba Te Ba Te Ba Te Ba Te Ba Te Ba Te Ba Te Ba Te Ba Te Ba Te", "substrate_atoms": 112, "positions_from_the_learned_potential_A": [[5.8, 6.63, 6.83], [0.0, 12.44, 6.95], [0.0, 8.36, 7.16], [-1.93, 10.25, 7.06], [0.0, 8.5, 9.73], [5.8, 6.38, 9.71], [-1.93, 10.38, 9.73], [0.0, 12.22, 9.83], [-1.93, 10.39, 12.43], [0.0, 8.29, 12.52], [0.0, 12.24, 12.52], [5.8, 6.18, 12.61], [0.0, 12.28, 15.19], [-1.93, 10.17, 15.28], [5.8, 6.21, 15.28], [0.0, 8.06, 15.37], [5.8, 6.25, 17.96], [0.0, 12.06, 18.05], [0.0, 8.1, 18.05], [-1.93, 9.95, 18.13], [-0.07, 8.14, 20.74], [5.87, 6.05, 20.87], [-1.95, 10.04, 20.87], [0.01, 11.83, 21.03], [-2.09, 10.16, 23.64], [-3.9, 7.86, 23.57], [3.78, 4.28, 23.56], [-1.85, 13.84, 23.76], [1.94, 6.63, 6.83], [3.87, 4.53, 6.95], [-3.86, 8.36, 7.16], [1.93, 2.33, 7.06], [-3.86, 8.5, 9.73], [1.93, 6.38, 9.71], [1.93, 2.47, 9.73], [3.87, 4.3, 9.83], [1.93, 2.48, 12.43], [-3.86, 8.29, 12.52], [3.86, 4.33, 12.52], [1.93, 6.18, 12.61], [3.86, 4.36, 15.19], [1.93, 2.26, 15.28], [1.93, 6.21, 15.28], [-3.86, 8.06, 15.37], [1.93, 6.25, 17.96], [3.86, 4.14, 18.05], [-3.86, 8.1, 18.05], [1.93, 2.03, 18.13], [-3.86, 8.15, 20.76], [1.92, 6.08, 20.74], [1.98, 2.09, 20.79], [3.89, 4.01, 20.9], [1.95, 2.34, 23.48], [-7.45, 7.95, 23.6], [-0.0, 4.1, 23.14], [1.77, 5.96, 23.52], [-5.79, 6.63, 6.83], [-3.86, 4.53, 6.95], [3.87, 8.36, 7.16], [1.93, 10.25, 7.06], [3.87, 8.5, 9.73], [-5.8, 6.38, 9.71], [1.93, 10.38, 9.73], [-3.86, 4.3, 9.83], [1.93, 10.39, 12.43], [3.86, 8.29, 12.52], [-3.86, 4.33, 12.52], [-5.8, 6.18, 12.61], [-3.86, 4.36, 15.19], [1.93, 10.17, 15.28], [-5.8, 6.21, 15.28], [3.86, 8.06, 15.37], [-5.8, 6.25, 17.96], [-3.86, 4.14, 18.05], [3.86, 8.1, 18.05], [1.93, 9.95, 18.13], [3.86, 8.11, 20.72], [-5.76, 5.98, 20.91], [1.89, 9.94, 20.85], [3.84, 11.75, 20.94], [1.87, 9.9, 23.58], [-0.31, 7.85, 23.55], [0.01, 11.91, 23.76], [2.08, 13.55, 23.85], [-1.93, 6.63, 6.83], [0.0, 4.53, 6.95], [0.0, 0.44, 7.16], [-1.93, 2.33, 7.06], [0.0, 0.58, 9.73], [-1.93, 6.38, 9.71], [-1.93, 2.47, 9.73], [0.0, 4.3, 9.83], [-1.93, 2.48, 12.43], [-0.0, 0.37, 12.52], [0.0, 4.33, 12.52], [-1.93, 6.18, 12.61], [0.0, 4.36, 15.19], [-1.93, 2.26, 15.28], [-1.93, 6.21, 15.28], [-0.0, 0.15, 15.37], [-1.93, 6.25, 17.96], [0.0, 4.14, 18.05], [-0.0, 0.18, 18.05], [-1.93, 2.03, 18.13], [0.07, 0.21, 20.73], [-2.03, 6.02, 20.8], [-1.93, 2.0, 20.77], [-0.01, 3.94, 20.66], [-1.73, 2.06, 23.39], [3.91, 7.92, 23.47], [3.95, 11.65, 23.59], [-2.0, 5.62, 23.67], [3.11, 5.45, 44.29], [1.56, 8.62, 44.37], [1.56, 8.62, 40.88], [3.11, 5.46, 40.86], [3.1, 5.45, 37.36], [1.55, 8.62, 37.36], [1.55, 8.62, 33.84], [3.1, 5.45, 33.84], [3.12, 5.43, 30.3], [1.59, 8.62, 30.29], [1.61, 8.59, 26.74], [3.21, 5.26, 26.8], [0.02, 11.79, 44.29], [6.2, 7.04, 44.37], [6.2, 7.04, 40.88], [0.01, 11.79, 40.86], [0.01, 11.79, 37.36], [6.19, 7.04, 37.36], [6.19, 7.04, 33.84], [0.01, 11.79, 33.84], [0.02, 11.78, 30.33], [6.17, 7.04, 30.32], [6.17, 6.98, 26.8], [0.02, 11.75, 26.86], [-6.17, 8.62, 44.29], [0.02, 3.87, 44.37], [0.02, 3.87, 40.88], [-6.17, 8.63, 40.86], [-6.17, 8.62, 37.36], [0.01, 3.87, 37.36], [0.01, 3.87, 33.84], [-6.17, 8.62, 33.84], [-6.19, 8.62, 30.33], [0.0, 3.88, 30.33], [-0.01, 3.9, 26.9], [-6.26, 8.64, 26.88], [-1.53, 7.04, 44.29], [-3.07, 10.21, 44.37], [-3.08, 10.21, 40.88], [-1.53, 7.04, 40.86], [-1.54, 7.04, 37.36], [-3.08, 10.2, 37.36], [-3.08, 10.2, 33.84], [-1.54, 7.04, 33.84], [-1.52, 7.05, 30.37], [-3.08, 10.2, 30.37], [-3.03, 10.09, 26.9], [-1.44, 7.11, 26.97], [4.66, 10.2, 44.29], [-4.62, 5.46, 44.37], [-4.62, 5.46, 40.88], [4.65, 10.21, 40.86], [4.65, 10.2, 37.36], [-4.63, 5.45, 37.36], [-4.63, 5.45, 33.84], [4.65, 10.2, 33.84], [4.63, 10.23, 30.28], [-4.64, 5.47, 30.38], [-4.66, 5.62, 26.91], [4.53, 10.38, 26.72]], "relaxed_positions_A": [[5.8, 6.63, 6.83], [0.0, 12.44, 6.95], [0.0, 8.36, 7.16], [-1.93, 10.25, 7.06], [0.0, 8.5, 9.73], [5.8, 6.38, 9.71], [-1.93, 10.38, 9.73], [0.0, 12.22, 9.83], [-1.93, 10.39, 12.43], [0.0, 8.29, 12.52], [0.0, 12.24, 12.52], [5.8, 6.18, 12.61], [0.0, 12.28, 15.19], [-1.93, 10.17, 15.28], [5.8, 6.21, 15.28], [0.0, 8.06, 15.37], [5.8, 6.25, 17.96], [0.0, 12.06, 18.05], [0.0, 8.1, 18.05], [-1.93, 9.95, 18.13], [-0.07, 8.15, 20.73], [5.87, 6.05, 20.87], [-1.94, 10.04, 20.87], [0.01, 11.82, 21.03], [-2.09, 10.16, 23.63], [-3.89, 7.86, 23.58], [3.78, 4.28, 23.54], [-1.85, 13.83, 23.75], [1.94, 6.63, 6.83], [3.87, 4.53, 6.95], [-3.86, 8.36, 7.16], [1.93, 2.33, 7.06], [-3.86, 8.5, 9.73], [1.93, 6.38, 9.71], [1.93, 2.47, 9.73], [3.87, 4.3, 9.83], [1.93, 2.48, 12.43], [-3.86, 8.29, 12.52], [3.86, 4.33, 12.52], [1.93, 6.18, 12.61], [3.86, 4.36, 15.19], [1.93, 2.26, 15.28], [1.93, 6.21, 15.28], [-3.86, 8.06, 15.37], [1.93, 6.25, 17.96], [3.86, 4.14, 18.05], [-3.86, 8.1, 18.05], [1.93, 2.03, 18.13], [-3.86, 8.16, 20.75], [1.92, 6.08, 20.74], [1.98, 2.09, 20.8], [3.88, 3.99, 20.9], [1.95, 2.34, 23.47], [-7.45, 7.95, 23.61], [-0.0, 4.09, 23.14], [1.77, 5.95, 23.51], [-5.79, 6.63, 6.83], [-3.86, 4.53, 6.95], [3.87, 8.36, 7.16], [1.93, 10.25, 7.06], [3.87, 8.5, 9.73], [-5.8, 6.38, 9.71], [1.93, 10.38, 9.73], [-3.86, 4.3, 9.83], [1.93, 10.39, 12.43], [3.86, 8.29, 12.52], [-3.86, 4.33, 12.52], [-5.8, 6.18, 12.61], [-3.86, 4.36, 15.19], [1.93, 10.17, 15.28], [-5.8, 6.21, 15.28], [3.86, 8.06, 15.37], [-5.8, 6.25, 17.96], [-3.86, 4.14, 18.05], [3.86, 8.1, 18.05], [1.93, 9.95, 18.13], [3.86, 8.11, 20.7], [-5.77, 5.98, 20.92], [1.89, 9.94, 20.86], [3.85, 11.74, 20.94], [1.87, 9.9, 23.57], [-0.3, 7.84, 23.57], [0.01, 11.91, 23.76], [2.08, 13.55, 23.85], [-1.93, 6.63, 6.83], [0.0, 4.53, 6.95], [0.0, 0.44, 7.16], [-1.93, 2.33, 7.06], [0.0, 0.58, 9.73], [-1.93, 6.38, 9.71], [-1.93, 2.47, 9.73], [0.0, 4.3, 9.83], [-1.93, 2.48, 12.43], [0.0, 0.37, 12.52], [0.0, 4.33, 12.52], [-1.93, 6.18, 12.61], [0.0, 4.36, 15.19], [-1.93, 2.26, 15.28], [-1.93, 6.21, 15.28], [0.0, 0.15, 15.37], [-1.93, 6.25, 17.96], [0.0, 4.14, 18.05], [0.0, 0.18, 18.05], [-1.93, 2.03, 18.13], [0.07, 0.22, 20.71], [-2.02, 6.01, 20.81], [-1.93, 2.0, 20.77], [-0.01, 3.92, 20.66], [-1.73, 2.06, 23.39], [3.91, 7.92, 23.48], [3.95, 11.65, 23.59], [-2.0, 5.62, 23.68], [3.11, 5.46, 44.31], [1.56, 8.63, 44.39], [1.56, 8.63, 40.91], [3.11, 5.47, 40.88], [3.1, 5.46, 37.38], [1.56, 8.63, 37.38], [1.56, 8.63, 33.86], [3.1, 5.46, 33.86], [3.12, 5.44, 30.33], [1.59, 8.62, 30.29], [1.62, 8.6, 26.75], [3.21, 5.26, 26.81], [0.02, 11.8, 44.31], [6.2, 7.05, 44.39], [6.2, 7.05, 40.91], [0.02, 11.8, 40.88], [0.01, 11.8, 37.38], [6.19, 7.05, 37.38], [6.19, 7.05, 33.86], [0.01, 11.8, 33.86], [0.01, 11.79, 30.35], [6.18, 7.05, 30.32], [6.17, 6.99, 26.81], [0.03, 11.75, 26.85], [-6.17, 8.63, 44.31], [0.02, 3.88, 44.39], [0.02, 3.88, 40.91], [-6.17, 8.64, 40.88], [-6.17, 8.63, 37.38], [0.01, 3.88, 37.38], [0.01, 3.88, 33.86], [-6.17, 8.63, 33.86], [-6.19, 8.63, 30.36], [0.0, 3.88, 30.33], [-0.01, 3.91, 26.9], [-6.26, 8.65, 26.9], [-1.53, 7.05, 44.31], [-3.07, 10.22, 44.39], [-3.08, 10.22, 40.91], [-1.53, 7.05, 40.88], [-1.54, 7.05, 37.38], [-3.08, 10.21, 37.38], [-3.08, 10.21, 33.86], [-1.54, 7.05, 33.86], [-1.52, 7.06, 30.39], [-3.08, 10.21, 30.38], [-3.03, 10.1, 26.91], [-1.44, 7.11, 26.99], [4.66, 10.21, 44.31], [-4.62, 5.47, 44.39], [-4.62, 5.47, 40.91], [4.65, 10.22, 40.88], [4.65, 10.21, 37.38], [-4.63, 5.46, 37.38], [-4.63, 5.46, 33.86], [4.65, 10.21, 33.86], [4.63, 10.23, 30.31], [-4.64, 5.47, 30.38], [-4.66, 5.63, 26.92], [4.53, 10.38, 26.73]], "largest_force_eV_per_A": 0.051}, "run_times": ["structure search with the learned potential PET-MAD and D3 (172 atoms): 179 s on 16 vCPUs (AMD EPYC).", "r²SCAN+rVV10 potentials and edges of a bulk crystal in our DFT code (4 atoms): 4 s on 16 vCPUs (AMD EPYC).", "HSE06 band edges of a bulk crystal in our DFT code (4 atoms): 17 s on 16 vCPUs (AMD EPYC).", "r²SCAN+rVV10 potentials and edges of a bulk crystal in our DFT code (2 atoms): 9 s on 16 vCPUs (AMD EPYC).", "HSE06 band edges of a bulk crystal in our DFT code (2 atoms): 9 s on 16 vCPUs (AMD EPYC).", "r²SCAN+rVV10 relaxation of a slab in our DFT code, 2 runs (112 to 172 atoms): 288 to 990 s each on 16 vCPUs (AMD EPYC).", "r²SCAN+rVV10 single point of a slab in our DFT code, 2 runs (112 to 172 atoms): 137 to 571 s each on 16 vCPUs (AMD EPYC).", "r²SCAN+rVV10 relaxation of a slab in our DFT code (60 atoms): 127 s on 16 vCPUs (Intel Xeon).", "r²SCAN+rVV10 single point of a slab in our DFT code (60 atoms): 58 s on 16 vCPUs (Intel Xeon)."]}